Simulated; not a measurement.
{"formula": "La2Ru3Si5", "space_group": "P4/mnc", "property": "orbital make-up of the electronic states", "method": {"name": "r²SCAN, with Löwdin's projections of the states", "program": "our DFT code", "known_error": "In our tests on 61 crystals, our DFT code and VASP agreed within 0.05 eV on a centre and 1 point on a share nine times in ten, but another choice of orbitals often changes a share by 10 to 60% of itself, and typically moves a centre by 0.1 eV, or by 0.3 for an early metal's d and 0.7 for a metal's p."}, "notes": ["Our DFT code projects the states on free atoms' orbitals, made orthogonal by Löwdin's method, and our own script averages over energy, so counts and shares are approximate.", "A shell's centre is the mean energy of the middle 80% of its filled states, over all its element's atoms, and its marks are the means around their 10% and 90% points. Its count includes its share of the bonds, so a formally empty shell has one too.", "Energies are from the Fermi level, and states are counted down to −12 eV, or −17 for La 5d and Si 3p. A shell may have gaps between its marks, so its centre is a mean and needn't be a level. Weight in a distant band can pull a mark far out, and the centre too.", "Densities of states are of both spins, and are converged to about 5%, except beside narrow peaks and in dips. Those at the Fermi level are averaged over about 0.1 eV, so beside a steep edge they take in its tail.", "The rest of the states lies in shells that aren't named, such as most elements' outer s, or in no orbital, as between the atoms. Most metals' empty p shells aren't projected on, so their neighbours' counts and shares take in part of that weight.", "The d shell of La is wide enough to take in part of the neighbours' states, so its weight in the filled states and at the Fermi level can be too high.", "The f shell of La is empty in the free atom, so its count is mixed in from other states, and its weight in the filled states and at the Fermi level depends much on the projection."], "caution": "The crystal's structure or ground state is in some doubt; see the notes after the results.", "values": {"filled_shells": {"La 5d": {"electrons_per_atom": 2.4, "centre_eV": -2.76, "lower_mark_eV": -7.8, "upper_mark_eV": -0.5}, "La 4f": {"electrons_per_atom": 0.2, "centre_eV": -1.88, "lower_mark_eV": -5.3, "upper_mark_eV": -0.3}, "Ru 4d": {"electrons_per_atom": 7.5, "centre_eV": -2.69, "lower_mark_eV": -5.4, "upper_mark_eV": -0.9}, "Si 3p": {"electrons_per_atom": 2.7, "centre_eV": -3.68, "lower_mark_eV": -8.4, "upper_mark_eV": -1.0}}, "states_at_the_fermi_level_per_eV_per_atom": 0.4, "mean_states_per_eV_per_atom_in_ranges_from_the_fermi_level": {"−1.5 to 0 eV": 0.62, "−0.3 to 0 eV": 0.44, "0 to 0.3 eV": 0.38, "0 to 1.5 eV": 0.39}, "shares_at_the_fermi_level_percent": {"Ru 4d": 41, "Si 3p": 27, "La 5d": 21, "La 4f": 4, "the rest": 7}, "states_at_the_fermi_level_per_eV_per_atom_of_its_element": {"La 5d": 0.42, "La 4f": 0.084, "Ru 4d": 0.55, "Si 3p": 0.21}}, "structure": {"cell": {"a": 10.855, "c": 5.888}, "sites": [["La", "8h", 0.0717, 0.2324, 0], ["Ru", "4d", 0, 0.5, 0.25], ["Ru", "8h", 0.3515, 0.625, 0], ["Si", "4e", 0, 0, 0.2905], ["Si", "8g", 0.1711, 0.6711, 0.25], ["Si", "8h", 0.1776, 0.4811, 0]], "relaxed_in": "r²SCAN", "starting_structure": "a guess, made by putting other elements into another crystal's structure, and relaxing or resizing it with learned potentials"}, "ground_state": {"method": "r²SCAN", "program": "our DFT code", "energy_above_hull_meV_per_atom": 0, "magnetic_order": "none"}, "notes_on_the_results": {"notes": ["Within 1.5 eV of the Fermi level the density of states, per eV and atom and averaged over about 0.1 eV, is highest (1.07) at −1.35 eV. Within 1.5 eV of the Fermi level it is lowest (0.10) at +0.50 eV.", "The remaining notes are on the crystal's structure and ground state.", "Learned potentials relaxed some other structures of this formula and put them higher, and DFT didn't calculate them, so one may still be lower."]}, "run_times": {"this_property": ["Our DFT code, r²SCAN single point with density of states (40 atoms, 96 k-points, 396-point k-mesh for the density of states): 4.0 min on 16 vCPUs (Intel Xeon)."]}}